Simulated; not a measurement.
{"subject": "a clean grain boundary", "material": "CoSi (B20)", "boundary": "Σ5 (310) twin boundary", "method": "Plane-wave PAW DFT in our DFT code, at 0 K, without vibrations or spin–orbit coupling. The cell is a periodic bicrystal of 144 atoms, with two equivalent boundaries about 13 Å apart. r²SCAN relaxed its atoms (to 0.01 eV/Å, from a shaken start in place of the program's test for saddles) and its third vector, with the other two held at r²SCAN's bulk lattice. The boundary's energy is the bicrystal's excess over the perfect crystal, on the same k-points in the plane. The work of separation is the energy to part one boundary into two faces in the same repeat, so it has no plastic work and no larger reconstruction. The faces are as the cut leaves them, and may keep part of the boundary. r²SCAN relaxed the faces on a coarser mesh, and their energy is on the bicrystal's. The values in PBEsol and RPBE are single points on r²SCAN's structures, scaled evenly to each method's own bulk volume. The bicrystal's mesh has 60 k-points, a Gaussian smearing of 0.15 eV is extrapolated to none, and the smooth cutoff's middle is 510 eV in r²SCAN, 450 eV in PBEsol and 450 eV in RPBE. The search for lower electronic states was on for these energies.", "search": "Potentials only proposed the structures. 1,966 trials, many with annealing, varied the grains' slide and the boundary's number of atoms, in one coincidence cell alone, at the crystal's own composition. Most ran on the learned potential NEP89, and the learned potential PET-MAD ranked the best. The first two searches, which were independent, ended on the same energy. r²SCAN relaxed 3 candidates, and this is the lowest that ended soundly, or the simplest within 0.003 J/m² plus 0.7% of it. The cut is the weakest that the potential found among 118 flat and wavy ones.", "lab_check": "Our energies of conducting compounds' boundaries have no lab check, as we found no usable measurement.", "our_tests": "These are of samples from all our crystals. Of 62 boundaries searched again, about three times as long and from other seeds, 4 fell by 3 to 5% in energy and no other by over 1%. In 30, grains 1.7 times as thick changed the energy by 1.3% on average (at most 6.5%), and the excess volume by 0.03 Å (10% of its mean). Relaxing 13 again, with no symmetry and the program's own tolerances and test for saddles, left 12 within 0.5%, while one grain of the other transformed. On six, VASP's r²SCAN was within 3% of our DFT code's in the work of separation, and in the energy within 4%, or 0.003 J/m² for a twin of 0.02.", "doubts": ["Its work of separation is an upper bound, as a larger repeat or a further search may find a weaker cut.", "Some of these results are doubtful; see the notes after them."], "geometry": {"relation": "The upper grain is the lower one turned by 180° about the boundary's normal.", "disorientation_deg": 36.9, "lower_grain's_directions": {"x": "[001]", "y": "[1-30]"}, "r²SCAN_lattice_constants_A": [4.382, 4.382, 4.382], "in_series": ["twins by 180° on planes through [001], at 36.9° (twice the plane's angle to (100))", "the misorientation of the (310) twin, on other planes through [001], at 0.0° (the plane's inclination to (310))"]}, "boundary_energy_J_m2": {"r²SCAN": 1.227, "PBEsol": 1.215, "RPBE": 1.038}, "work_of_separation_J_m2": {"r²SCAN": 2.96, "PBEsol": 3.61, "RPBE": 2.66}, "agreement": "The methods agree on the sign of the boundary's energy, and span 15% of r²SCAN's value. The methods agree on the sign of the work of separation, and span 32% of r²SCAN's value.", "r²SCAN_form": {"about": "A bond joins unlike atoms within 2.99 Å, so any between like atoms go uncounted. An atom is disturbed if its nearest shells, of twelve or more atoms, lie, as a root mean square, over a tenth of the shortest bond from their places in either grain. A hole's radius is the distance from its middle to the nearest nucleus. Counts are for one boundary.", "excess_volume_A3_per_A2": 0.27, "repeat_in_coincidence_cells": 1, "repeat's_area_A2": 60.7, "the_boundary's_plane_is": "no mirror or glide plane", "disturbed_atoms_per_nm2": 32.9, "net_bonds_missing_per_nm2": 13.2, "bonds_cut_in_separation_per_nm2": 19.8, "shortest_distances_A": {"bicrystal": {"Co–Co": 2.57, "Co–Si": 2.18, "Si–Si": 2.5}, "bulk": {"Co–Co": 2.7, "Co–Si": 2.29, "Si–Si": 2.71}}, "roomiest_hole's_radius_A": {"bicrystal": 1.98, "bulk": 1.79}}, "r²SCAN_sites": {"about": "The 12 most disturbed of the boundary's unlike sites, and then the bulk's.", "columns": ["element", "height_over_the_boundary_A", "in_each_repeat", "bonds", "shortest_bond_A", "mean_bond_A", "voronoi_volume_A3", "bader_charge_e"], "rows": [["Si", 0.0, 1, 7, 2.24, 2.32, 10.2, 0.45], ["Co", 0.0, 1, 7, 2.31, 2.42, 11.4, -0.38], ["Co", 0.0, 1, 7, 2.33, 2.38, 11.0, -0.39], ["Si", 0.84, 2, 6, 2.23, 2.31, 11.3, 0.58], ["Si", 1.25, 2, 5, 2.34, 2.36, 12.5, 0.37], ["Co", 0.85, 2, 6, 2.18, 2.3, 10.4, -0.63], ["Si", 1.17, 2, 7, 2.18, 2.3, 10.3, 0.62], ["Si", 0.0, 1, 7, 2.37, 2.48, 12.1, 0.41], ["Co", 1.5, 2, 6, 2.26, 2.36, 12.1, -0.46], ["Co", 1.24, 2, 6, 2.23, 2.29, 10.4, -0.61], ["Co", 1.4, 2, 6, 2.28, 2.32, 11.3, -0.49], ["Si", 1.52, 2, 6, 2.3, 2.37, 12.1, 0.49], ["Co", "bulk", null, 7, 2.29, 2.35, 10.5, -0.53], ["Si", "bulk", null, 7, 2.29, 2.35, 10.6, 0.53]]}, "r²SCAN_other_forms": [{"repeat_in_coincidence_cells": 1, "boundary_energy_J_m2": 1.305, "excess_volume_A3_per_A2": 0.26}, {"repeat_in_coincidence_cells": 1, "boundary_energy_J_m2": 1.333, "excess_volume_A3_per_A2": 0.46}], "r²SCAN_structure": {"about": "The relaxed bicrystal, in Cartesian Å. One boundary lies at z = 12.75, and the other at about 0.", "cell": [[4.382, 0.0, 0.0], [0.0, 13.858, 0.0], [0.0, 0.0, 25.493]], "atoms": ["Si 1.10 12.54 0.00", "Si 3.29 11.02 0.00", "Co 1.10 10.09 0.00", "Co 3.29 13.44 0.00", "Si 2.30 4.31 0.84", "Co 2.26 2.03 0.85", "Si 0.10 1.20 1.17", "Co 0.07 3.53 1.24", "Si 3.18 6.90 1.25", "Co 3.24 9.23 1.40", "Co 0.98 6.03 1.50", "Si 0.98 8.35 1.52", "Co 2.28 11.72 1.88", "Si 2.33 0.13 2.15", "Si 0.18 10.88 2.23", "Co 0.11 13.17 2.43", "Co 3.20 5.14 2.84", "Si 3.16 2.70 2.87", "Co 1.03 1.85 3.09", "Si 0.98 4.30 3.15", "Co 2.28 7.57 3.32", "Si 2.34 9.86 3.44", "Si 0.15 6.78 3.66", "Co 0.11 9.06 3.77", "Si 3.17 12.37 4.09", "Co 3.22 0.90 4.29", "Co 1.03 11.54 4.30", "Si 0.97 0.05 4.48", "Co 2.30 3.43 4.82", "Si 2.34 5.74 4.91", "Si 0.14 2.62 5.14", "Co 0.10 4.93 5.24", "Si 3.16 8.23 5.47", "Co 3.21 10.61 5.57", "Co 1.01 7.39 5.73", "Si 0.97 9.77 5.80", "Co 2.30 13.10 6.13", "Si 2.34 1.57 6.32", "Si 0.15 12.29 6.43", "Co 0.11 0.75 6.62", "Si 3.17 4.09 6.95", "Co 3.20 6.47 7.02", "Co 1.02 3.25 7.18", "Si 0.97 5.63 7.27", "Co 2.29 8.92 7.50", "Si 2.34 11.24 7.61", "Si 0.15 8.12 7.84", "Co 0.11 10.42 7.92", "Si 3.16 13.80 8.26", "Co 3.22 2.32 8.44", "Co 1.03 12.96 8.46", "Si 0.98 1.49 8.65", "Co 2.30 4.80 8.97", "Si 2.34 7.08 9.09", "Si 0.15 4.00 9.31", "Co 0.09 6.29 9.43", "Si 3.17 9.56 9.60", "Co 3.22 12.01 9.65", "Si 0.97 11.16 9.88", "Co 1.01 8.71 9.91", "Co 2.30 0.69 10.31", "Si 2.37 2.98 10.52", "Si 0.14 13.72 10.59", "Co 0.09 2.14 10.87", "Si 3.17 5.51 11.22", "Co 3.18 7.83 11.25", "Co 1.04 4.63 11.35", "Si 0.98 6.96 11.50", "Co 2.26 10.33 11.51", "Si 2.29 12.66 11.58", "Co 0.07 11.83 11.90", "Si 0.11 9.55 11.90", "Si 3.29 1.32 12.75", "Si 1.10 2.84 12.75", "Co 3.29 3.77 12.75", "Co 1.10 0.42 12.75", "Si 2.08 9.55 13.59", "Co 2.12 11.83 13.59", "Si 4.28 12.66 13.91", "Co 4.31 10.33 13.98", "Si 1.21 6.96 13.99", "Co 1.15 4.63 14.15", "Co 3.40 7.83 14.24", "Si 3.40 5.51 14.27", "Co 2.10 2.14 14.63", "Si 2.05 13.72 14.90", "Si 4.20 2.98 14.97", "Co 4.27 0.69 15.18", "Co 1.18 8.71 15.59", "Si 1.22 11.16 15.62", "Co 3.35 12.01 15.84", "Si 3.41 9.56 15.89", "Co 2.11 6.29 16.07", "Si 2.04 4.00 16.18", "Si 4.23 7.08 16.40", "Co 4.28 4.80 16.52", "Si 1.22 1.49 16.84", "Co 1.16 12.96 17.03", "Co 3.35 2.32 17.05", "Si 3.41 13.80 17.23", "Co 2.09 10.42 17.57", "Si 2.04 8.12 17.65", "Si 4.24 11.24 17.89", "Co 4.29 8.92 17.99", "Si 1.22 5.63 18.22", "Co 1.17 3.25 18.31", "Co 3.37 6.47 18.48", "Si 3.41 4.09 18.55", "Co 2.08 0.75 18.88", "Si 2.04 12.29 19.07", "Si 4.23 1.57 19.17", "Co 4.27 13.10 19.36", "Si 1.22 9.77 19.69", "Co 1.18 7.39 19.76", "Co 3.36 10.61 19.93", "Si 3.41 8.23 20.02", "Co 2.10 4.93 20.25", "Si 2.05 2.62 20.35", "Si 4.23 5.74 20.59", "Co 4.28 3.43 20.67", "Si 1.22 0.05 21.01", "Co 1.16 11.54 21.19", "Co 3.35 0.90 21.21", "Si 3.41 12.37 21.40", "Co 2.09 9.06 21.72", "Si 2.04 6.78 21.84", "Si 4.23 9.86 22.06", "Co 4.30 7.57 22.17", "Si 1.21 4.30 22.35", "Co 1.16 1.85 22.40", "Si 3.41 2.70 22.62", "Co 3.37 5.14 22.65", "Co 2.08 13.17 23.06", "Si 2.01 10.88 23.27", "Si 4.24 0.13 23.34", "Co 4.30 11.72 23.61", "Si 1.21 8.35 23.97", "Co 1.21 6.03 24.00", "Co 3.34 9.23 24.09", "Si 3.40 6.90 24.25", "Co 2.12 3.53 24.26", "Si 2.09 1.20 24.33", "Co 4.31 2.03 24.65", "Si 4.27 4.31 24.65"]}, "notes_on_the_results": {"doubts": ["r²SCAN gives this crystal's boundaries and faces moments that are weaker or absent in our other methods, and which may be its error. ", "In r²SCAN, PBEsol and RPBE the cleaved cell is spin-polarised."]}, "run_times": ["search for the boundary's low forms, on the learned potential NEP89 (in LAMMPS) and the learned potential PET-MAD, 2 runs: 1,393 to 1,469 s each on 16 vCPUs (AMD EPYC, Intel Xeon).", "r²SCAN relaxation of the bulk, in our DFT code (8 atoms): 51 s on 16 vCPUs (AMD EPYC).", "r²SCAN relaxation of one form of the boundary, with single points of it and of the perfect crystal, in our DFT code, 3 runs (140 to 144 atoms): 337 to 433 s each on 32 vCPUs (AMD EPYC).", "r²SCAN single points of the bicrystal and the perfect crystal, in our DFT code, 3 runs (140 to 144 atoms): 1,715 to 3,722 s each on 32 vCPUs (AMD EPYC, Intel Xeon).", "search for the weakest cut, on the learned potential PET-MAD (144 atoms): 201 s on 16 vCPUs (AMD EPYC).", "r²SCAN relaxation and single point of the cleaved cell, in our DFT code (144 atoms): 6,927 s on 32 vCPUs (AMD EPYC).", "PBEsol relaxation of the bulk, in our DFT code (8 atoms): 31 s on 16 vCPUs (AMD EPYC).", "PBEsol single points of the bicrystal and the perfect crystal, in our DFT code (144 atoms): 539 s on 32 vCPUs (AMD EPYC).", "PBEsol single point of the cleaved cell, in our DFT code (144 atoms): 1,515 s on 32 vCPUs (AMD EPYC).", "RPBE relaxation of the bulk, in our DFT code (8 atoms): 30 s on 16 vCPUs (AMD EPYC).", "RPBE single points of the bicrystal and the perfect crystal, in our DFT code (144 atoms): 710 s on 32 vCPUs (AMD EPYC).", "RPBE single point of the cleaved cell, in our DFT code (144 atoms): 1,532 s on 32 vCPUs (AMD EPYC)."]}